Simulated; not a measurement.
{"material": "Pnma TiSi(110) on Pnma YCrO₃(100)", "family": "metals on semiconductors and insulators", "design": {"substrate": "YCrO3", "film": "TiSi", "fit": 1}, "method": "One abrupt interface between two stoichiometric slabs in vacuum, at 0 K, with the film strained to the substrate. Indices are on the axes of each space group's standard setting. Each crystal was relaxed beforehand in r²SCAN+rVV10 in VASP. The learned potential PET-MAD ranked its faces and endings, and with D3 chose the arrangement, and but for magnetic metals and some other magnets set the film's thinning and inner displacements and each slab's far face, which DFT holds as they are. r²SCAN+rVV10 in our DFT code (PAW, 480 eV, dipole correction) relaxed up to 6 Å on each side of the interface, and the same atoms of each slab alone, for up to three pairs of endings. The values are those of the pair with the highest work of separation less the cost of its two cuts, which is the potential's less what the bare slabs gain in DFT. Band edges are those of the unstrained bulk crystals in HSE06, plus any spin–orbit shift from r²SCAN in VASP, lined up by the atoms' potentials in each slab's middle, and followed to the interface along any field there.", "check_against_measurements": {"summary": "The barriers were compared with published measurements on 249 pairs, whatever face was measured and with a pair's two barriers related by its measured gap, and were 0.45 eV off for electrons and 0.53 for holes (root mean square), with the largest misses on wide gaps. Their differences between two substrates under one metal beat predicting none, though for electrons only narrowly without the gaps of over 5 eV, but those between two metals on one substrate didn't: they were 0.44 eV off against 0.38, though 70% of those measured at 0.2 eV or more had the right sign. The works were compared with those of 62 pairs, mostly from liquid drops on ceramics or glass and then raised by 28% (the median by which the solid metals' calculated surface energies exceed their liquids' measured surface tensions), and were 0.76 J/m² too high on average, most of all on nitrides, SiC and diamond, and their differences were worse than predicting none (1.04 against 0.54 J/m²). The dipole is unchecked. Where two metals' barriers were calculated to differ by 0.65 eV or more, the measured difference was typically a third of that, so a ranking of metals is the calculation's, and may not hold in real contacts. The 25 electron barriers that were calculated at 0.6 eV or less, with 1.5 eV or more for holes, were 0.5 eV too low on average. About a fifth of the library was added after this comparison: most of its magnets, ordered alloys and semimetals, every crystal of over 24 atoms, and those with Pr, Nd or a noble gas. Eleven electron barriers with those metals, seven of them Cr's, were then 0.77 eV off, or 0.43 without Cr on BN, which was 2.2 eV too low. Three more were stopped unfinished.", "properties": {"electron barrier": {"bar": "missed, with an error in a change of substrate of 0.63 eV, against a bar of 0.40 and 1.31 for predicting no change", "least_change_taken_as_resolved": "0.65 eV"}, "hole barrier": {"bar": "missed, with an error in a change of substrate of 0.80 eV, against a bar of 0.40 and 1.71 for predicting no change", "least_change_taken_as_resolved": "0.8 eV"}}, "failed": {"a barrier's change between two metals on one substrate": "an error of 0.44 eV, against a bar of 0.40 and 0.38 for predicting no change", "work of separation": "an error in a change of 1.04 J/m², against a bar of 0.45 and 0.54 for predicting no change"}}, "known_limit": "Against measurements of liquid metals on crystals with a gap, this method's works of separation did worse than predicting no change. They are those of ideal, clean faces, and can be many times the measured ones, above all on diamond, SiC and nitrides.", "warnings": ["HSE06 can miss a magnet's gap by over 1 eV. It makes those of iron(III)'s and chromium(III)'s oxides too wide, and those of manganese(II)'s compounds too narrow.", "Nothing tests how far the two crystals would react in time, or whether this interface could be grown. Other faces, endings or oxygen contents can give very different values."], "substrate": {"formula": "YCrO3", "space_group": "Pnma", "lattice_lengths_A": [5.527, 7.524, 5.227], "face": "(100)", "cells_in_the_ending": 1, "outer_planes_before_relaxing": "O₂, YO at 0.8 Å, Cr₂O at 1.2 Å, Y at 1.5 Å", "on_the_relaxed_bare_face": "each element's outermost atom lies at a depth of 0.0 Å for O, 0.7 Å for Y and 0.9 Å for Cr", "space_group_note": "The group is that without the spins. The cell was relaxed in a magnetic order of lower symmetry.", "hse06_gap_eV": 4.43, "r2scan_rvv10_gap_without_spin_orbit_coupling_eV": 2.53, "spin_orbit_coupling_included": false, "bare_ionisation_energy_eV": 6.52, "bare_electron_affinity_eV": 2.09}, "film": {"formula": "TiSi", "space_group": "Pnma", "lattice_lengths_A": [6.5, 3.627, 4.988], "face": "(110)", "cells_in_the_ending": 1, "outer_planes_before_relaxing": "Ti, Si₂ at 0.6 Å, Ti at 1.1 Å, Ti at 1.6 Å", "on_the_relaxed_bare_face": "each element's outermost atom lies at a depth of 0.0 Å for Ti and 0.0 Å for Si", "note": "The lattice lengths are the unstrained crystal's, and the bare levels the strained film's.", "bare_work_function_eV": 4.17}, "fit": "1 cell of TiSi(110) on 1 of YCrO₃(100), with [001] along [001], in 39.3 Å² and 102 atoms; the film is strained by +4.8% and +1.1% in the plane and −1.2% along its normal", "values": {"electron_barrier_eV": 1.66, "hole_barrier_eV": 2.77, "work_of_separation_J_per_m2": 2.4, "shortest_distance_across_A": 1.7, "interface_dipole_eV": 0.42}, "standard_errors": {}, "definitions": {"electron_barrier_eV": "The substrate's conduction edge less the Fermi level.", "hole_barrier_eV": "The Fermi level less the substrate's valence edge.", "work_of_separation_J_per_m2": "The energy to part the interface into two relaxed slabs, with the film still strained.", "shortest_distance_across_A": "The shortest distance between an atom of the substrate and one of the film.", "interface_dipole_eV": "How far joining raises the film's levels against the substrate's, from where a common vacuum level puts them."}, "search": ["the learned potential PET-MAD, with D3's dispersion, relaxed 32 placings of 2 pairs of endings, and has a work of separation of 2.17 J/m² for this one", "YCrO₃ ends, before relaxing and in one cell of its face, in O₂, YO at 0.8 Å, Cr₂O at 1.2 Å, Y at 1.5 Å", "TiSi ends, before relaxing and in one cell of its face, in Ti, Si₂ at 0.6 Å, Ti at 1.1 Å, Ti at 1.6 Å", "the potential has no spin, and was given Ga in place of Cr"], "other_endings": ["in the same DFT with TiSi ending in Si, Ti at 0.4 Å, Ti at 0.9 Å, Si₂ at 1.4 Å (the cut goes through a plane of Si₂, and leaves it partly filled, with Si), which ranks 0.33 J/m² behind: electron barrier 1.52 eV, hole barrier 2.91 eV, dipole +0.79 eV and work of separation 2.15 J/m², with a bare work function of 4.40 eV for TiSi and Ti–O nearest across (its joined cell's furthest atom, of Y, moved 0.50 Å)"], "bonding": "shortest distance across 1.70 Å (Si–O, the film's atom first); contacts within 1.17 times their covalent radii and 0.7 Å of both atoms' shortest: Si–O 2.5 per nm² at 1.70 Å, Ti–O 5.1 per nm² at 1.95–2.00 Å, Si–Cr 2.5 per nm² at 2.66 Å, Si–Y 2.5 per nm² at 3.16 Å, Ti–Y 2.5 per nm² at 3.49 Å", "magnetism": ["bulk YCrO₃ is antiferromagnetic, with 2.8 µB on Cr, which came lowest from 4 collinear starts in VASP's r²SCAN before it was relaxed, by 7 meV for each magnetic atom; longer and non-collinear orders weren't tried, and the real crystal's may differ", "in our DFT code's spheres, which differ from VASP's, its magnetic atoms nearest the interface have 2.4 to 2.6 µB on Cr, against 2.2 µB on Cr at the bare face; inside the slab they have 2.3 µB on Cr", "YCrO₃'s cells are counted as magnetic ones, and its slab's moments needn't cancel", "YCrO₃'s edges leave out spin–orbit coupling", "with spins started as in the bulk, the joined cell has −0.4 µB, and its parts 0.0"], "moments_of_the_structures_atoms_bohr_magnetons": [-0.04, 0.04, -0.0, 0.0, 2.22, -2.22, -0.0, -0.0, -0.01, 0.01, -0.0, 0.0, 0.0, -0.0, -2.31, 2.31, 0.0, -0.0, 0.0, -0.0, -0.01, 0.01, 0.0, -0.0, 2.33, -2.33, 0.0, -0.0, -0.0, 0.0, 0.0, -0.0, -0.0, -0.0, -2.33, 2.33, -0.0, 0.0, 0.0, -0.0, -0.0, 0.0, 0.0, 0.0, 2.33, -2.33, 0.0, -0.0, -0.0, 0.0, -0.0, -0.0, -0.0, -0.0, -2.32, 2.31, -0.0, -0.0, -0.01, -0.0, -0.01, -0.0, -0.0, 0.01, 2.36, -2.55, 0.0, -0.0, -0.0, -0.01, 0.26, -0.01, -0.01, 0.03, 0.12, -0.0, -0.0, -0.02, -0.01, -0.0, -0.0, 0.04, 0.01, -0.0, -0.0, -0.02, 0.01, -0.0, -0.0, 0.02, 0.03, -0.0, 0.0, -0.05, -0.02, 0.01, -0.0, 0.19, -0.14, -0.03, 0.0, -0.3], "structure": {"cell_A": [[5.227, 0.0, 0.0], [0.0, 7.524, 0.0], [0.0, 0.0, 44.8]], "symbols": "O O Y O Cr Cr O Y O O O O Y O Cr Cr O Y O O O O Y O Cr Cr O Y O O O O Y O Cr Cr O Y O O O O Y O Cr Cr O Y O O O O Y O Cr Cr O Y O O O O Y O Cr Cr O Y O O Ti Si Si Ti Ti Si Si Ti Ti Si Si Ti Ti Si Si Ti Ti Si Si Ti Ti Si Si Ti Ti Si Si Ti Ti Si Si Ti", "substrate_atoms": 70, "positions_from_the_learned_potential_A": [[3.49, 3.61, 6.8], [3.49, 0.15, 6.8], [2.73, 5.64, 7.4], [0.54, 1.88, 7.41], [5.1, 0.13, 7.78], [5.1, 3.64, 7.78], [4.91, 5.64, 7.74], [2.65, 1.88, 7.92], [1.55, 4.16, 8.76], [1.55, 7.13, 8.76], [4.23, 3.37, 9.45], [4.23, 0.38, 9.46], [0.14, 5.64, 10.05], [2.04, 1.88, 10.22], [2.59, 0.02, 10.44], [2.59, 3.74, 10.44], [3.14, 5.64, 10.58], [5.13, 1.88, 10.86], [1.02, 4.18, 11.57], [1.02, 7.11, 11.57], [3.62, 3.35, 12.14], [3.62, 0.41, 12.14], [2.52, 5.64, 12.85], [0.56, 1.88, 13.04], [0.0, 0.0, 13.23], [0.0, 3.76, 13.23], [4.67, 5.64, 13.43], [2.71, 1.88, 13.61], [1.61, 4.17, 14.33], [1.61, 7.12, 14.33], [4.22, 3.35, 14.9], [4.22, 0.41, 14.9], [0.1, 5.64, 15.62], [2.06, 1.88, 15.8], [2.61, 0.0, 16.0], [2.61, 3.76, 16.0], [3.17, 5.64, 16.19], [5.13, 1.88, 16.37], [1.01, 4.17, 17.09], [1.01, 7.12, 17.09], [3.62, 3.35, 17.66], [3.62, 0.41, 17.66], [2.52, 5.64, 18.38], [0.56, 1.88, 18.56], [0.0, 0.0, 18.76], [0.0, 3.76, 18.76], [4.67, 5.64, 18.95], [2.71, 1.88, 19.14], [1.61, 4.17, 19.85], [1.61, 7.12, 19.85], [4.22, 3.34, 20.47], [4.21, 0.38, 20.47], [0.1, 5.67, 21.12], [2.07, 1.88, 21.38], [2.6, 0.0, 21.55], [2.62, 3.77, 21.52], [3.19, 5.65, 21.77], [5.12, 1.83, 21.91], [1.01, 4.21, 22.57], [1.0, 7.12, 22.66], [3.62, 3.34, 23.28], [3.66, 0.4, 23.3], [2.52, 5.71, 23.92], [0.52, 1.92, 24.11], [0.03, 0.05, 24.44], [0.04, 3.78, 24.14], [4.71, 5.58, 24.63], [2.64, 1.87, 24.79], [1.61, 4.01, 25.18], [1.78, 7.33, 25.28], [0.76, 1.9, 38.0], [3.36, 2.67, 37.99], [0.97, 6.94, 37.73], [3.47, 0.18, 37.12], [2.19, 4.8, 36.69], [4.74, 5.49, 36.55], [2.12, 2.33, 36.0], [4.8, 3.04, 35.66], [0.87, 0.18, 35.19], [3.61, 0.93, 34.75], [0.94, 5.23, 34.52], [3.49, 5.96, 34.14], [2.2, 3.12, 33.6], [4.71, 3.84, 33.24], [2.09, 0.63, 32.96], [4.8, 1.36, 32.56], [0.88, 6.0, 32.07], [3.58, 6.76, 31.69], [0.97, 3.52, 31.4], [3.48, 4.25, 31.06], [2.19, 1.41, 30.5], [4.75, 2.13, 30.11], [2.05, 6.47, 29.85], [4.78, 7.2, 29.42], [0.88, 4.32, 28.99], [3.56, 5.05, 28.72], [0.98, 1.87, 28.08], [3.53, 2.61, 28.0], [2.11, 7.05, 27.31], [4.51, 0.51, 26.91], [2.24, 4.44, 26.75], [4.71, 5.52, 26.62]], "relaxed_positions_A": [[3.49, 3.61, 6.8], [3.49, 0.15, 6.8], [2.73, 5.64, 7.4], [0.54, 1.88, 7.41], [5.1, 0.13, 7.78], [5.1, 3.64, 7.78], [4.91, 5.64, 7.74], [2.65, 1.88, 7.92], [1.55, 4.16, 8.76], [1.55, 7.13, 8.76], [4.23, 3.37, 9.45], [4.23, 0.38, 9.46], [0.14, 5.64, 10.05], [2.04, 1.88, 10.22], [2.59, 0.02, 10.44], [2.59, 3.74, 10.44], [3.14, 5.64, 10.58], [5.13, 1.88, 10.86], [1.02, 4.18, 11.57], [1.02, 7.11, 11.57], [3.62, 3.35, 12.14], [3.62, 0.41, 12.14], [2.52, 5.64, 12.85], [0.56, 1.88, 13.04], [0.0, 0.0, 13.23], [0.0, 3.76, 13.23], [4.67, 5.64, 13.43], [2.71, 1.88, 13.61], [1.61, 4.17, 14.33], [1.61, 7.12, 14.33], [4.22, 3.35, 14.9], [4.22, 0.41, 14.9], [0.1, 5.64, 15.62], [2.06, 1.88, 15.8], [2.61, 0.0, 16.0], [2.61, 3.76, 16.0], [3.17, 5.64, 16.19], [5.13, 1.88, 16.37], [1.01, 4.17, 17.09], [1.01, 7.12, 17.09], [3.62, 3.35, 17.66], [3.62, 0.41, 17.66], [2.52, 5.64, 18.38], [0.56, 1.88, 18.56], [0.0, 0.0, 18.76], [0.0, 3.76, 18.76], [4.67, 5.64, 18.95], [2.71, 1.88, 19.14], [1.61, 4.17, 19.85], [1.61, 7.12, 19.85], [4.21, 3.34, 20.42], [4.21, 0.4, 20.43], [0.1, 5.65, 21.12], [2.05, 1.87, 21.34], [2.61, 0.0, 21.53], [2.6, 3.76, 21.52], [3.18, 5.64, 21.72], [5.11, 1.86, 21.91], [0.99, 4.18, 22.57], [1.0, 7.11, 22.61], [3.58, 3.34, 23.2], [3.62, 0.39, 23.24], [2.51, 5.69, 23.86], [0.49, 1.88, 24.11], [0.04, 0.01, 24.38], [-0.04, 3.75, 24.26], [4.69, 5.63, 24.6], [2.62, 1.87, 24.69], [1.65, 4.02, 25.18], [1.78, 7.3, 25.27], [0.69, 1.97, 38.01], [3.29, 2.73, 38.0], [0.9, 7.01, 37.74], [3.4, 0.24, 37.12], [2.12, 4.86, 36.69], [4.67, 5.55, 36.56], [2.05, 2.39, 36.01], [4.73, 3.11, 35.67], [0.8, 0.24, 35.19], [3.54, 0.99, 34.76], [0.87, 5.3, 34.53], [3.42, 6.02, 34.15], [2.13, 3.19, 33.6], [4.64, 3.91, 33.24], [2.02, 0.69, 32.96], [4.73, 1.43, 32.57], [0.81, 6.06, 32.08], [3.5, 6.81, 31.68], [0.9, 3.57, 31.39], [3.41, 4.29, 31.04], [2.12, 1.45, 30.46], [4.7, 2.16, 30.11], [1.98, 6.5, 29.83], [4.71, 7.21, 29.39], [0.8, 4.35, 28.97], [3.48, 5.07, 28.68], [0.9, 1.91, 28.04], [3.45, 2.62, 27.99], [2.03, 7.1, 27.24], [4.49, 0.55, 26.87], [2.15, 4.46, 26.74], [4.66, 5.51, 26.55]], "largest_force_eV_per_A": 0.06}, "run_times": ["structure search with the learned potential PET-MAD and D3 (102 atoms): 354 s on 16 vCPUs (AMD EPYC).", "r²SCAN+rVV10 potentials and edges of a bulk crystal in our DFT code (20 atoms): 12 s on 16 vCPUs (AMD EPYC).", "HSE06 band edges of a bulk crystal in our DFT code (20 atoms): 19 s on 16 vCPUs (AMD EPYC).", "r²SCAN+rVV10 relaxation of a slab in our DFT code, 5 runs (32 to 102 atoms): 23 to 1,537 s each on 16 vCPUs (AMD EPYC).", "r²SCAN+rVV10 single point of a slab in our DFT code, 5 runs (32 to 102 atoms): 20 to 611 s each on 16 vCPUs (AMD EPYC, Intel Xeon)."]}